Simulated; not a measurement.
{"formula": "Na8VP4", "space_group": "Fd-3m", "property": "orbital make-up of the electronic states", "method": {"name": "r²SCAN, with Löwdin's projections of the states", "program": "our DFT code", "known_error": "In our tests on 61 crystals, our DFT code and VASP agreed within 0.05 eV on a centre and 1 point on a share nine times in ten, but another choice of orbitals often changes a share by 10 to 60% of itself, and typically moves a centre by 0.1 eV, or by 0.3 for an early metal's d and 0.7 for a metal's p."}, "notes": ["Our DFT code projects the states on free atoms' orbitals, made orthogonal by Löwdin's method, and our own script averages over energy, so counts and shares are approximate.", "A shell's centre is the mean energy of the middle 80% of its filled states, over all its element's atoms, and its marks are the means around their 10% and 90% points. Its count includes its share of the bonds, so a formally empty shell has one too.", "Energies are from the Fermi level, and states are counted down to −17 eV. A shell may have gaps between its marks, so its centre is a mean and needn't be a level. Weight in a distant band can pull a mark far out, and the centre too.", "Densities of states are of both spins, and are converged to about 5%, except beside narrow peaks and in dips. Those at the Fermi level are averaged over about 0.1 eV, so beside a steep edge they take in its tail.", "The rest of the states lies in shells that aren't named, such as most elements' outer s, or in no orbital, as between the atoms. Most metals' empty p shells aren't projected on, so their neighbours' counts and shares take in part of that weight.", "The remaining notes are on the crystal's structure and ground state.", "r²SCAN can give a metal moments that are too large, or that the real one lacks, and can choose the wrong order."], "caution": "The crystal's structure or ground state is in some doubt; see the notes after the results.", "structure": {"origin_choice": 2, "cell": {"a": 13.319}, "sites": [["Na", "16c", 0, 0, 0], ["Na", "48f", 0.4044, 0.125, 0.125], ["V", "8a", 0.125, 0.125, 0.125], ["P", "32e", 0.2273, 0.2273, 0.2273]], "relaxed_in": "r²SCAN", "starting_structure": "a guess, made by putting other elements into another crystal's structure, and relaxing or resizing it with learned potentials"}, "values": {"filled_shells": {"V 3d": {"electrons_per_atom": 3.8, "centre_eV": -2.29, "lower_mark_eV": -4.3, "upper_mark_eV": -0.3}, "P 3p": {"electrons_per_atom": 4.5, "centre_eV": -2.35, "lower_mark_eV": -3.4, "upper_mark_eV": -1.3}}, "states_at_the_fermi_level_per_eV_per_atom": 0.17, "mean_states_per_eV_per_atom_in_ranges_from_the_fermi_level": {"−1.5 to 0 eV": 0.25, "−0.3 to 0 eV": 0.23, "0 to 0.3 eV": 0.16, "0 to 1.5 eV": 0.34}, "shares_at_the_fermi_level_percent": {"V 3d": 58, "P 3p": 24, "the rest": 18}, "states_at_the_fermi_level_per_eV_per_atom_of_its_element": {"V 3d": 1.28, "P 3p": 0.13}}, "ground_state": {"method": "r²SCAN", "program": "our DFT code", "energy_above_hull_meV_per_atom": 0, "magnetic_order": "ferromagnetic"}, "notes_on_the_results": {"notes": ["Within 1.5 eV of the Fermi level the density of states, per eV and atom and averaged over about 0.1 eV, is highest (0.94) at −1.30 eV. It stays above half of that from −1.68 to −1.18 eV, which reaches beyond those 1.5 eV. Unaveraged, it is under 0.002, as in a gap or a very light band, from about −0.97 to −0.37 eV.", "The remaining notes are on the crystal's structure and ground state.", "The ground state's bands, in r²SCAN, touch or overlap only slightly, and that functional can close a real gap."]}, "run_times": {"this_property": ["Our DFT code, r²SCAN single point with density of states (26 atoms, 5×5×5 k-mesh, 9×9×9 k-mesh for the density of states, spin-polarised): 73 s on 16 vCPUs (Intel Xeon)."]}}